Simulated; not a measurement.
{"material": "amorphous Si₇₁Sc₁₆Mg₁₃ oxide", "family": "silicate, aluminate and oxynitride glasses", "design": {"Al": 0, "Mg": 13, "Sr": 0, "La": 0, "Y": 0, "Sc": 16, "Ta": 0, "Ti": 0, "nitrogen": 0}, "nominal_atomic_percent": {"Si": 25.45, "Sc": 5.74, "Mg": 4.66, "O": 64.16}, "method": "One small cell of this glass, which a learned potential quenched from the melt. r²SCAN in the DFT code relaxed the atoms without spin, in a cell whose volume the potential had set, and HSE06 was run on the result. A gap lies between a cell's highest filled and lowest empty levels at Γ, so tail and defect states count. The formation energy is from the elements' crystals and O₂ and N₂ molecules, with no correction. The quench is many orders of magnitude faster than any real melt's, and the glass has no hydrogen or pores, so a deposited film may be denser or lighter. This composition may crystallise or unmix when it is really melted.", "check_against_measurements": "None of these values has been checked against measurements.", "atoms_in_the_cell": {"Mg": 4, "O": 50, "Sc": 4, "Si": 20}, "shows_crystalline_order": false, "formation_energy_ev_per_atom": -3.009, "r2scan_gap_ev": 3.884, "hse06_gap_ev": 5.185, "relaxation": {"converged": true, "steps": 7, "energy_change_ev": -0.136, "largest_force_left_ev_per_angstrom": 0.053}, "structure_from_the_learned_potential": {"cubic_cell_side_angstrom": 10.331, "positions_angstrom": {"Mg": [[9.602, 10.125, 2.343], [7.991, 2.351, 2.119], [5.188, 0.516, 2.556], [9.284, 2.011, 5.547]], "O": [[3.621, 4.737, 8.244], [1.207, 8.23, 8.729], [8.549, 1.06, 3.641], [7.455, 5.823, 6.783], [3.211, 6.396, 4.142], [10.23, 7.022, 0.281], [4.385, 8.536, 5.035], [4.122, 2.064, 1.519], [9.597, 1.535, 1.259], [6.591, 7.139, 9.209], [5.892, 6.81, 3.825], [0.165, 9.778, 0.221], [6.64, 1.108, 1.275], [8.32, 0.482, 9.567], [0.379, 4.434, 10.053], [6.141, 3.715, 2.248], [4.636, 2.408, 9.229], [4.901, 6.07, 6.127], [2.678, 8.954, 6.838], [1.952, 6.326, 6.959], [5.275, 8.702, 7.437], [9.864, 6.072, 8.161], [9.693, 3.971, 5.476], [5.765, 3.773, 7.314], [4.419, 0.619, 6.31], [2.803, 4.243, 5.62], [3.347, 0.203, 10.249], [1.369, 3.722, 7.738], [6.387, 9.828, 3.76], [3.518, 4.11, 3.037], [0.28, 9.242, 3.702], [6.691, 6.407, 1.46], [7.287, 1.249, 5.774], [8.267, 5.256, 10.114], [4.61, 9.094, 1.792], [8.452, 9.19, 5.216], [2.138, 8.35, 0.901], [0.062, 0.49, 5.915], [6.11, 9.651, 9.727], [2.267, 2.673, 10.121], [4.932, 2.006, 3.848], [8.852, 3.939, 2.879], [1.059, 4.848, 3.641], [5.709, 4.764, 9.844], [7.897, 9.186, 1.39], [4.155, 8.017, 9.723], [0.104, 1.872, 9.047], [8.969, 6.06, 4.191], [0.233, 8.08, 6.209], [6.371, 4.194, 4.924]], "Sc": [[6.368, 8.221, 2.419], [5.511, 2.138, 5.76], [7.133, 5.192, 3.221], [9.297, 6.064, 6.315]], "Si": [[3.59, 1.802, 10.328], [1.019, 3.2, 9.243], [7.604, 0.117, 4.613], [6.801, 5.901, 10.248], [7.246, 10.286, 0.338], [6.175, 5.052, 6.275], [10.125, 9.415, 5.209], [1.544, 7.896, 7.205], [3.565, 9.019, 0.535], [9.802, 4.649, 3.975], [0.826, 8.305, 10.278], [9.763, 5.719, 9.71], [9.775, 0.887, 10.14], [4.188, 9.377, 6.419], [4.924, 3.929, 8.737], [5.557, 8.353, 8.964], [2.606, 4.894, 4.114], [2.439, 4.783, 7.132], [4.72, 3.11, 2.664], [4.593, 6.969, 4.792]]}}, "structure_relaxed_by_dft": {"cubic_cell_side_angstrom": 10.331, "positions_angstrom": {"Mg": [[9.633, 10.108, 2.357], [8.033, 2.305, 2.159], [5.211, 0.529, 2.562], [9.342, 1.985, 5.541]], "O": [[3.617, 4.721, 8.257], [1.178, 8.266, 8.706], [8.574, 1.013, 3.662], [7.427, 5.791, 6.82], [3.179, 6.401, 4.163], [10.266, 7.005, 0.27], [4.392, 8.527, 5.029], [4.107, 2.06, 1.558], [9.61, 1.501, 1.272], [6.628, 7.216, 9.221], [5.861, 6.786, 3.805], [0.129, 9.747, 0.234], [6.653, 1.148, 1.279], [8.322, 0.505, 9.554], [0.345, 4.402, 10.088], [6.091, 3.737, 2.246], [4.684, 2.437, 9.283], [4.909, 6.057, 6.112], [2.694, 8.95, 6.848], [1.995, 6.339, 7.009], [5.312, 8.708, 7.405], [9.891, 6.033, 8.14], [9.686, 3.96, 5.464], [5.741, 3.749, 7.289], [4.415, 0.608, 6.3], [2.74, 4.254, 5.642], [3.358, 0.239, 10.247], [1.359, 3.735, 7.774], [6.396, 9.809, 3.738], [3.484, 4.088, 3.094], [0.294, 9.213, 3.703], [6.687, 6.415, 1.439], [7.278, 1.201, 5.764], [8.278, 5.296, 10.087], [4.615, 9.122, 1.767], [8.451, 9.138, 5.194], [2.158, 8.375, 0.868], [0.048, 0.441, 5.936], [6.075, 9.736, 9.703], [2.298, 2.714, 10.143], [4.955, 1.996, 3.862], [8.818, 3.941, 2.882], [1.022, 4.878, 3.643], [5.738, 4.818, 9.791], [7.848, 9.198, 1.36], [4.174, 8.062, 9.687], [0.148, 1.849, 9.072], [8.914, 6.039, 4.215], [0.252, 8.04, 6.178], [6.37, 4.165, 4.914]], "Sc": [[6.361, 8.223, 2.406], [5.541, 2.105, 5.77], [7.1, 5.178, 3.196], [9.236, 6.107, 6.311]], "Si": [[3.614, 1.83, 0.025], [1.03, 3.197, 9.269], [7.617, 0.074, 4.608], [6.823, 5.954, 10.222], [7.236, 10.324, 0.324], [6.168, 5.031, 6.256], [10.123, 9.382, 5.2], [1.542, 7.895, 7.195], [3.582, 9.045, 0.506], [9.764, 4.653, 3.984], [0.834, 8.309, 10.261], [9.791, 5.715, 9.693], [9.776, 0.874, 10.147], [4.194, 9.365, 6.409], [4.938, 3.937, 8.728], [5.579, 8.409, 8.946], [2.561, 4.905, 4.137], [2.425, 4.79, 7.157], [4.692, 3.107, 2.707], [4.575, 6.954, 4.784]]}}, "run_times": ["a learned potential's quench at 7 K/ps in LAMMPS, 4 melts to a run, 4 runs (399 to 402 atoms): 3,317 to 3,992 s each on 4 vCPUs (AMD EPYC, Intel Xeon).", "a learned potential's quench of 6 small cells in LAMMPS (78 atoms): 178 s on 4 vCPUs (AMD EPYC).", "r²SCAN relaxation, 6 runs (78 to 81 atoms): 31 to 100 s each on 16 vCPUs (Intel Xeon).", "r²SCAN single point, 6 runs (78 to 81 atoms): 7 to 12 s each on 16 vCPUs (Intel Xeon).", "HSE06 single point, 6 runs (78 to 81 atoms): 16 to 39 s each on 16 vCPUs (Intel Xeon)."]}